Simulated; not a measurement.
{"material": "Pm-3m TbMg(110) on R-3c Ga₂O₃(01-12)", "family": "metals on semiconductors and insulators", "design": {"substrate": "Ga2O3 R-3c", "film": "TbMg", "fit": 1}, "method": "One abrupt interface between two stoichiometric slabs in vacuum, at 0 K, with the film strained to the substrate. Indices are on the axes of each space group's standard setting. Each crystal was relaxed beforehand in r²SCAN+rVV10 in VASP. The learned potential PET-MAD ranked its faces and endings, and with D3 chose the arrangement, and but for magnetic metals and some other magnets set the film's thinning and inner displacements and each slab's far face, which DFT holds as they are. r²SCAN+rVV10 in our DFT code (PAW, 480 eV, dipole correction) relaxed up to 6 Å on each side of the interface, and the same atoms of each slab alone, for up to three pairs of endings. The values are those of the pair with the highest work of separation less the cost of its two cuts, which is the potential's less what the bare slabs gain in DFT. Band edges are those of the unstrained bulk crystals in HSE06, plus any spin–orbit shift from r²SCAN in VASP, lined up by the atoms' potentials in each slab's middle, and followed to the interface along any field there.", "check_against_measurements": {"summary": "The barriers were compared with published measurements on 249 pairs, whatever face was measured and with a pair's two barriers related by its measured gap, and were 0.45 eV off for electrons and 0.53 for holes (root mean square), with the largest misses on wide gaps. Their differences between two substrates under one metal beat predicting none, though for electrons only narrowly without the gaps of over 5 eV, but those between two metals on one substrate didn't: they were 0.44 eV off against 0.38, though 70% of those measured at 0.2 eV or more had the right sign. The works were compared with those of 62 pairs, mostly from liquid drops on ceramics or glass and then raised by 28% (the median by which the solid metals' calculated surface energies exceed their liquids' measured surface tensions), and were 0.76 J/m² too high on average, most of all on nitrides, SiC and diamond, and their differences were worse than predicting none (1.04 against 0.54 J/m²). The dipole is unchecked. Where two metals' barriers were calculated to differ by 0.65 eV or more, the measured difference was typically a third of that, so a ranking of metals is the calculation's, and may not hold in real contacts. The 25 electron barriers that were calculated at 0.6 eV or less, with 1.5 eV or more for holes, were 0.5 eV too low on average. About a fifth of the library was added after this comparison: most of its magnets, ordered alloys and semimetals, every crystal of over 24 atoms, and those with Pr, Nd or a noble gas. Eleven electron barriers with those metals, seven of them Cr's, were then 0.77 eV off, or 0.43 without Cr on BN, which was 2.2 eV too low. Three more were stopped unfinished.", "properties": {"electron barrier": {"bar": "missed, with an error in a change of substrate of 0.63 eV, against a bar of 0.40 and 1.31 for predicting no change", "least_change_taken_as_resolved": "0.65 eV"}, "hole barrier": {"bar": "missed, with an error in a change of substrate of 0.80 eV, against a bar of 0.40 and 1.71 for predicting no change", "least_change_taken_as_resolved": "0.8 eV"}}, "failed": {"a barrier's change between two metals on one substrate": "an error of 0.44 eV, against a bar of 0.40 and 0.38 for predicting no change", "work of separation": "an error in a change of 1.04 J/m², against a bar of 0.45 and 0.54 for predicting no change"}}, "known_limit": "Against measurements of liquid metals on crystals with a gap, this method's works of separation did worse than predicting no change. They are those of ideal, clean faces, and can be many times the measured ones, above all on diamond, SiC and nitrides. Where our DFT code holds a lanthanide's 4f shell in the core, it uses pslibrary's PAW files with an added f projector. That projector was set by agreement with VASP, so a repeat in VASP isn't wholly independent. Our DFT code often warns that a k-mesh, which is shifted off Γ, lacks the crystal's symmetry. For 107 bulk crystals with that warning, the HSE06 gaps were within 0.1 eV of VASP's. Its effect on the slabs is untested.", "warnings": ["The 4f electrons of Tb are held in the core, as for a trivalent atom, by pslibrary's PAW files with an added f projector that was set by agreement with VASP.", "Nothing tests how far the two crystals would react in time, or whether this interface could be grown. Other faces, endings or oxygen contents can give very different values."], "caution": "Some of these results are doubtful; see the notes after them.", "substrate": {"formula": "Ga2O3", "space_group": "R-3c", "lattice_lengths_A": [4.985, 4.985, 13.421], "face": "(01-12)", "cells_in_the_ending": 1, "outer_planes_before_relaxing": "O₂, Ga₂ at 0.3 Å, O₂ at 1.1 Å, Ga₂ at 1.9 Å", "on_the_relaxed_bare_face": "each element's outermost atom lies at a depth of 0.0 Å for O and 0.4 Å for Ga", "hse06_gap_eV": 4.63, "r2scan_rvv10_gap_without_spin_orbit_coupling_eV": 3.53, "spin_orbit_coupling_included": true, "bare_ionisation_energy_eV": 8.14, "bare_electron_affinity_eV": 3.51}, "film": {"formula": "TbMg", "space_group": "Pm-3m", "lattice_lengths_A": [3.788, 3.788, 3.788], "face": "(110)", "cells_in_the_ending": 1, "outer_planes_before_relaxing": "TbMg, TbMg at 2.7 Å", "on_the_relaxed_bare_face": "each element's outermost atom lies at a depth of 0.0 Å for Mg and 0.4 Å for Tb", "note": "The lattice lengths are the unstrained crystal's, and the bare levels the strained film's.", "bare_work_function_eV": 3.75}, "fit": "4 cells of TbMg(110) on 3 of Ga₂O₃(01-12), with [1-10] along [01-1-1], in 79.6 Å² and 190 atoms; the film is strained by −0.7% and −1.3% in the plane and +0.6% along its normal", "values": {"electron_barrier_eV": 0.22, "hole_barrier_eV": 4.41, "work_of_separation_J_per_m2": 2.68, "shortest_distance_across_A": 2.04, "interface_dipole_eV": 0.02}, "standard_errors": {"electron_barrier_eV": 0.2, "hole_barrier_eV": 0.2, "interface_dipole_eV": 0.2}, "definitions": {"electron_barrier_eV": "The substrate's conduction edge less the Fermi level.", "hole_barrier_eV": "The Fermi level less the substrate's valence edge.", "work_of_separation_J_per_m2": "The energy to part the interface into two relaxed slabs, with the film still strained.", "shortest_distance_across_A": "The shortest distance between an atom of the substrate and one of the film.", "interface_dipole_eV": "How far joining raises the film's levels against the substrate's, from where a common vacuum level puts them.", "standard_errors": "Rough allowances for tied endings, a field in a slab, charge in r²SCAN's bands or a semimetal's gap on the k-mesh. They aren't statistical, and leave out the method's own error."}, "search": ["the learned potential PET-MAD, with D3's dispersion, relaxed 32 placings, and has a work of separation of 2.73 J/m² for this one", "Ga₂O₃ ends, before relaxing and in one cell of its face, in O₂, Ga₂ at 0.3 Å, O₂ at 1.1 Å, Ga₂ at 1.9 Å", "TbMg ends, before relaxing and in one cell of its face, in TbMg, TbMg at 2.7 Å", "the potential has no spin, and was given Y in place of Tb"], "other_endings": [], "bonding": "shortest distance across 2.04 Å (Mg–O, the film's atom first); contacts within 1.17 times their covalent radii and 0.7 Å of both atoms' shortest: Mg–O 6.3 per nm² at 2.04–2.26 Å, Tb–O 10.1 per nm² at 2.22–2.57 Å, Mg–Ga 2.5 per nm² at 2.76–2.79 Å, Tb–Ga 7.5 per nm² at 2.80–2.94 Å", "structure": {"cell_A": [[0.0, 5.32, 0.0], [-14.956, 0.0, 0.0], [0.0, 0.0, 43.2]], "symbols": "O O Ga Ga O O Ga Ga O O O O Ga Ga O O Ga Ga O O O O Ga Ga O O Ga Ga O O O O Ga Ga O O Ga Ga O O O O Ga Ga O O Ga Ga O O O O Ga Ga O O Ga Ga O O O O Ga Ga O O Ga Ga O O O O Ga Ga O O Ga Ga O O O O Ga Ga O O Ga Ga O O O O Ga Ga O O Ga Ga O O O O Ga Ga O O Ga Ga O O O O Ga Ga O O Ga Ga O O O O Ga Ga O O Ga Ga O O O O Ga Ga O O Ga Ga O O O O Ga Ga O O Ga Ga O O Tb Mg Tb Mg Tb Mg Tb Mg Tb Mg Tb Mg Tb Mg Tb Mg Tb Mg Tb Mg Tb Mg Tb Mg Tb Mg Tb Mg Tb Mg Tb Mg Tb Mg Tb Mg Tb Mg Tb Mg", "substrate_atoms": 150, "positions_from_the_learned_potential_A": [[-9.24, 3.52, 6.79], [-8.21, 0.87, 6.79], [-7.65, 2.64, 7.21], [-4.81, 5.3, 7.21], [-5.94, 1.43, 7.78], [-6.52, 4.09, 7.78], [-5.03, 2.93, 8.59], [-7.43, 0.27, 8.59], [-8.26, 2.19, 9.02], [-9.19, 4.85, 9.02], [-6.71, 0.43, 10.37], [-5.75, 3.09, 10.37], [-4.98, 4.99, 10.74], [-7.48, 2.33, 10.74], [-8.46, 3.79, 11.5], [-8.99, 1.13, 11.5], [-7.48, 5.26, 12.26], [-4.99, 2.6, 12.26], [-5.74, 4.5, 12.6], [-6.72, 1.84, 12.6], [-9.21, 2.76, 14.03], [-8.23, 0.1, 14.03], [-7.48, 2.0, 14.37], [-4.99, 4.66, 14.37], [-5.97, 0.81, 15.13], [-6.5, 3.47, 15.13], [-4.99, 2.28, 15.9], [-7.48, 4.94, 15.9], [-8.23, 1.52, 16.23], [-9.21, 4.18, 16.23], [-6.72, 5.1, 17.66], [-5.74, 2.44, 17.66], [-4.99, 4.33, 18.0], [-7.48, 1.67, 18.0], [-8.47, 3.13, 18.81], [-9.0, 0.46, 18.81], [-7.48, 4.61, 19.49], [-4.96, 1.99, 19.52], [-5.76, 3.89, 19.88], [-6.69, 1.2, 19.79], [-9.2, 2.06, 21.29], [-8.22, 4.84, 21.35], [-7.4, 1.34, 21.48], [-5.04, 4.11, 21.62], [-6.01, 0.3, 22.38], [-6.67, 2.83, 22.36], [-5.34, 1.88, 23.49], [-7.46, 4.22, 23.37], [-10.17, 1.1, 24.77], [-9.41, 3.39, 23.48], [-4.25, 3.52, 6.79], [-3.22, 0.87, 6.79], [-2.67, 2.64, 7.21], [-14.78, 5.3, 7.21], [-0.96, 1.43, 7.78], [-1.53, 4.09, 7.78], [-0.04, 2.93, 8.59], [-2.45, 0.27, 8.59], [-3.27, 2.19, 9.02], [-4.2, 4.85, 9.02], [-1.72, 0.43, 10.37], [-0.77, 3.09, 10.37], [-14.95, 4.99, 10.74], [-2.49, 2.33, 10.74], [-3.47, 3.79, 11.5], [-4.01, 1.13, 11.5], [-2.49, 5.26, 12.26], [-0.0, 2.6, 12.26], [-0.76, 4.5, 12.6], [-1.74, 1.84, 12.6], [-4.23, 2.76, 14.03], [-3.25, 0.1, 14.03], [-2.49, 2.0, 14.37], [-0.0, 4.66, 14.37], [-0.98, 0.81, 15.13], [-1.51, 3.47, 15.13], [-0.0, 2.28, 15.9], [-2.49, 4.94, 15.9], [-3.25, 1.52, 16.23], [-4.23, 4.18, 16.23], [-1.74, 5.1, 17.66], [-0.76, 2.44, 17.66], [-0.0, 4.33, 18.0], [-2.49, 1.67, 18.0], [-3.45, 3.15, 18.8], [-4.0, 0.48, 18.82], [-2.5, 4.64, 19.54], [-0.05, 1.96, 19.53], [-0.77, 3.86, 19.93], [-1.74, 1.17, 19.92], [-4.29, 2.21, 21.3], [-3.23, 4.83, 21.42], [-2.67, 1.35, 21.63], [-0.1, 4.17, 21.68], [-1.01, 0.23, 22.64], [-1.6, 2.77, 22.32], [-0.04, 1.81, 23.01], [-2.62, 4.08, 23.31], [-3.48, 1.17, 23.95], [-4.53, 3.71, 23.47], [-14.22, 3.52, 6.79], [-13.19, 0.87, 6.79], [-12.64, 2.64, 7.21], [-9.79, 5.3, 7.21], [-10.93, 1.43, 7.78], [-11.5, 4.09, 7.78], [-10.01, 2.93, 8.59], [-12.42, 0.27, 8.59], [-13.24, 2.19, 9.02], [-14.17, 4.85, 9.02], [-11.7, 0.43, 10.37], [-10.74, 3.09, 10.37], [-9.97, 4.99, 10.74], [-12.47, 2.33, 10.74], [-13.44, 3.79, 11.5], [-13.98, 1.13, 11.5], [-12.46, 5.26, 12.26], [-9.97, 2.6, 12.26], [-10.73, 4.5, 12.6], [-11.71, 1.84, 12.6], [-14.2, 2.76, 14.03], [-13.22, 0.1, 14.03], [-12.46, 2.0, 14.37], [-9.97, 4.66, 14.37], [-10.95, 0.81, 15.13], [-11.48, 3.47, 15.13], [-9.97, 2.28, 15.9], [-12.46, 4.94, 15.9], [-13.22, 1.52, 16.23], [-14.2, 4.18, 16.23], [-11.71, 5.1, 17.66], [-10.73, 2.44, 17.66], [-9.97, 4.33, 18.0], [-12.46, 1.67, 18.0], [-13.45, 3.11, 18.81], [-13.99, 0.46, 18.83], [-12.46, 4.57, 19.49], [-9.97, 1.95, 19.49], [-10.76, 3.78, 19.94], [-11.69, 1.13, 19.81], [-14.19, 2.05, 21.31], [-13.26, 4.73, 21.43], [-12.51, 1.19, 21.46], [-9.88, 4.05, 21.62], [-10.98, 0.1, 22.3], [-11.72, 2.53, 22.46], [-10.12, 1.65, 22.96], [-12.43, 4.03, 23.35], [-13.96, 1.03, 24.46], [-14.45, 3.55, 23.62], [-0.88, 0.15, 36.25], [-2.75, 2.81, 36.41], [-0.89, 2.82, 33.72], [-2.75, 0.16, 33.63], [-0.88, 0.16, 30.99], [-2.75, 2.82, 30.99], [-0.88, 2.78, 28.23], [-2.74, 0.13, 28.11], [-0.76, 5.14, 25.2], [-2.78, 2.42, 25.52], [-4.62, 0.15, 36.25], [-6.49, 2.81, 36.41], [-4.62, 2.82, 33.72], [-6.49, 0.16, 33.63], [-4.62, 0.16, 30.99], [-6.49, 2.82, 30.99], [-4.58, 2.79, 28.37], [-6.41, 0.16, 28.26], [-4.62, 5.12, 25.25], [-6.55, 2.66, 25.91], [-8.36, 0.15, 36.25], [-10.23, 2.81, 36.41], [-8.36, 2.82, 33.72], [-10.23, 0.16, 33.63], [-8.36, 0.16, 30.99], [-10.23, 2.82, 30.99], [-8.39, 2.85, 28.4], [-10.26, 0.19, 28.41], [-8.41, 0.22, 25.76], [-10.13, 2.99, 25.47], [-12.1, 0.15, 36.25], [-13.97, 2.81, 36.41], [-12.1, 2.82, 33.72], [-13.97, 0.16, 33.63], [-12.1, 0.16, 30.99], [-13.97, 2.82, 30.99], [-12.11, 2.87, 28.28], [-14.01, 0.16, 28.26], [-12.09, 0.36, 25.63], [-13.94, 2.76, 25.55]], "relaxed_positions_A": [[-9.24, 3.52, 6.79], [-8.21, 0.87, 6.79], [-7.65, 2.64, 7.21], [-4.81, 5.3, 7.21], [-5.94, 1.43, 7.78], [-6.52, 4.09, 7.78], [-5.03, 2.93, 8.59], [-7.43, 0.27, 8.59], [-8.26, 2.19, 9.02], [-9.19, 4.85, 9.02], [-6.71, 0.43, 10.37], [-5.75, 3.09, 10.37], [-4.98, 4.99, 10.74], [-7.48, 2.33, 10.74], [-8.46, 3.79, 11.5], [-8.99, 1.13, 11.5], [-7.48, 5.26, 12.26], [-4.99, 2.6, 12.26], [-5.74, 4.5, 12.6], [-6.72, 1.84, 12.6], [-9.21, 2.76, 14.03], [-8.23, 0.1, 14.03], [-7.48, 2.0, 14.37], [-4.99, 4.66, 14.37], [-5.97, 0.81, 15.13], [-6.5, 3.47, 15.13], [-4.99, 2.28, 15.9], [-7.48, 4.94, 15.9], [-8.23, 1.52, 16.23], [-9.21, 4.18, 16.23], [-6.72, 5.1, 17.66], [-5.74, 2.44, 17.66], [-4.99, 4.33, 18.0], [-7.48, 1.67, 18.0], [-8.47, 3.14, 18.77], [-9.0, 0.47, 18.75], [-7.48, 4.6, 19.51], [-4.95, 1.99, 19.52], [-5.76, 3.89, 19.86], [-6.7, 1.21, 19.77], [-9.18, 2.06, 21.27], [-8.24, 4.84, 21.29], [-7.38, 1.31, 21.48], [-5.04, 4.08, 21.64], [-5.99, 0.29, 22.34], [-6.65, 2.83, 22.34], [-5.36, 1.86, 23.52], [-7.47, 4.17, 23.41], [-10.01, 1.11, 24.74], [-9.39, 3.41, 23.43], [-4.25, 3.52, 6.79], [-3.22, 0.87, 6.79], [-2.67, 2.64, 7.21], [-14.78, 5.3, 7.21], [-0.96, 1.43, 7.78], [-1.53, 4.09, 7.78], [-0.04, 2.93, 8.59], [-2.45, 0.27, 8.59], [-3.27, 2.19, 9.02], [-4.2, 4.85, 9.02], [-1.72, 0.43, 10.37], [-0.77, 3.09, 10.37], [-14.95, 4.99, 10.74], [-2.49, 2.33, 10.74], [-3.47, 3.79, 11.5], [-4.01, 1.13, 11.5], [-2.49, 5.26, 12.26], [0.0, 2.6, 12.26], [-0.76, 4.5, 12.6], [-1.74, 1.84, 12.6], [-4.23, 2.76, 14.03], [-3.25, 0.1, 14.03], [-2.49, 2.0, 14.37], [0.0, 4.66, 14.37], [-0.98, 0.81, 15.13], [-1.51, 3.47, 15.13], [0.0, 2.28, 15.9], [-2.49, 4.94, 15.9], [-3.25, 1.52, 16.23], [-4.23, 4.18, 16.23], [-1.74, 5.1, 17.66], [-0.76, 2.44, 17.66], [0.0, 4.33, 18.0], [-2.49, 1.67, 18.0], [-3.45, 3.17, 18.76], [-4.0, 0.49, 18.77], [-2.5, 4.64, 19.57], [-0.05, 1.94, 19.56], [-0.75, 3.86, 19.9], [-1.76, 1.18, 19.92], [-4.27, 2.23, 21.25], [-3.24, 4.82, 21.4], [-2.7, 1.34, 21.75], [-0.01, 4.11, 21.65], [-0.94, 0.17, 22.61], [-1.56, 2.78, 22.28], [-0.07, 1.8, 23.09], [-2.55, 4.09, 23.27], [-3.41, 1.19, 23.74], [-4.5, 3.7, 23.48], [-14.22, 3.52, 6.79], [-13.19, 0.87, 6.79], [-12.64, 2.64, 7.21], [-9.79, 5.3, 7.21], [-10.93, 1.43, 7.78], [-11.5, 4.09, 7.78], [-10.01, 2.93, 8.59], [-12.42, 0.27, 8.59], [-13.24, 2.19, 9.02], [-14.17, 4.85, 9.02], [-11.7, 0.43, 10.37], [-10.74, 3.09, 10.37], [-9.97, 4.99, 10.74], [-12.47, 2.33, 10.74], [-13.44, 3.79, 11.5], [-13.98, 1.13, 11.5], [-12.46, 5.26, 12.26], [-9.97, 2.6, 12.26], [-10.73, 4.5, 12.6], [-11.71, 1.84, 12.6], [-14.2, 2.76, 14.03], [-13.22, 0.1, 14.03], [-12.46, 2.0, 14.37], [-9.97, 4.66, 14.37], [-10.95, 0.81, 15.13], [-11.48, 3.47, 15.13], [-9.97, 2.28, 15.9], [-12.46, 4.94, 15.9], [-13.22, 1.52, 16.23], [-14.2, 4.18, 16.23], [-11.71, 5.1, 17.66], [-10.73, 2.44, 17.66], [-9.97, 4.33, 18.0], [-12.46, 1.67, 18.0], [-13.46, 3.12, 18.78], [-13.99, 0.49, 18.77], [-12.47, 4.57, 19.51], [-9.97, 1.95, 19.51], [-10.73, 3.81, 19.9], [-11.69, 1.16, 19.8], [-14.19, 2.08, 21.34], [-13.25, 4.77, 21.28], [-12.5, 1.19, 21.49], [-9.91, 4.06, 21.63], [-10.99, 0.12, 22.31], [-11.67, 2.58, 22.4], [-10.09, 1.64, 22.94], [-12.35, 3.9, 23.55], [-13.73, 0.95, 24.34], [-14.32, 3.54, 23.61], [-0.77, 0.15, 36.29], [-2.64, 2.81, 36.45], [-0.78, 2.82, 33.75], [-2.64, 0.16, 33.66], [-0.77, 0.16, 31.02], [-2.64, 2.82, 31.02], [-0.79, 2.78, 28.22], [-2.61, 0.13, 28.1], [-0.54, 5.04, 25.11], [-2.55, 2.36, 25.43], [-4.51, 0.15, 36.29], [-6.38, 2.81, 36.45], [-4.52, 2.82, 33.75], [-6.38, 0.16, 33.66], [-4.51, 0.16, 31.02], [-6.38, 2.82, 31.02], [-4.45, 2.79, 28.39], [-6.28, 0.17, 28.28], [-4.43, 5.13, 25.22], [-6.43, 2.73, 25.94], [-8.25, 0.15, 36.29], [-10.12, 2.81, 36.45], [-8.25, 2.82, 33.75], [-10.12, 0.16, 33.66], [-8.25, 0.16, 31.02], [-10.12, 2.82, 31.02], [-8.31, 2.85, 28.39], [-10.16, 0.19, 28.42], [-8.23, 0.31, 25.79], [-9.92, 3.01, 25.45], [-11.99, 0.15, 36.29], [-13.86, 2.81, 36.45], [-11.99, 2.82, 33.75], [-13.86, 0.16, 33.66], [-11.99, 0.16, 31.02], [-13.86, 2.82, 31.02], [-12.04, 2.84, 28.32], [-13.93, 0.17, 28.24], [-11.92, 0.38, 25.65], [-13.98, 2.55, 25.61]], "largest_force_eV_per_A": 0.138}, "notes_on_the_results": {"warnings": ["The Fermi level has reached r²SCAN's own conduction band, whose carriers hold it back, so the barriers are less sure. The edges are read just behind the relaxed atoms.", "The joined cell has rearranged, moving an atom of O in Ga₂O₃ by 2.2 Å, and another search could end elsewhere.", "The crystals have begun to react or mix, and the values include that. These atoms have lost at least half of their shortest bonds to their own crystal, and are bonded to the other: 2 O of Ga₂O₃ (from Ga to Mg)."]}, "run_times": ["structure search with the learned potential PET-MAD and D3 (190 atoms): 752 s on 16 vCPUs (AMD EPYC).", "r²SCAN+rVV10 potentials and edges of a bulk crystal in our DFT code (10 atoms): 5 s on 16 vCPUs (AMD EPYC).", "HSE06 band edges of a bulk crystal in our DFT code (10 atoms): 7 s on 16 vCPUs (AMD EPYC).", "r²SCAN+rVV10 relaxation of a slab in our DFT code, 3 runs (40 to 190 atoms): 39 to 1,227 s each on 16 vCPUs (AMD EPYC).", "r²SCAN+rVV10 single point of a slab in our DFT code, 3 runs (40 to 190 atoms): 26 to 399 s each on 16 vCPUs (AMD EPYC, Intel Xeon)."]}